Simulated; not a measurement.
{"series": "Adsorption of C4F8 on wurtzite ZnO(10-10)", "what_changes": "how the surface is ended", "about": "These values are gathered from the members' own records, and the series may have further members that aren't given here. A pair of members is compared in the methods that have both. The methods disagree on it if two put it in opposite orders, each by more than any stated margin, and it's otherwise too close to tell if one is within that margin. Signs are counted likewise. A percentage is null where the mean size is within the margin. Agreement between methods doesn't show that they're right.", "quantities": [{"quantity": "adsorption energy, in eV", "methods_and_checks": ["Plane-wave PAW DFT, with one adsorbate in a periodic slab's cell. A learned potential proposed the poses, r²SCAN+rVV10 relaxed the best, and the other functionals took its lowest structure, which they relaxed again on metals and left as it was elsewhere, so another form may be lower in them. Each value is for the lowest structure found in which the adsorbate stays whole, counted from the clean slab and the free adsorbate, and is negative for binding. A member that reacted in every start, or in effect in its lowest structure, is missing. Reactions weren't searched for and no barrier was calculated, so a member with no remark on a lower product may be only metastable too. Members can also differ in their cell, as each one's coverage shows, and unlike surfaces in their slab's thickness and in how fully they're ended."], "members": [{"member": "bare wurtzite ZnO(10-10)", "note": "0.7 per nm²; no bond to the surface; its class is unchecked against measurements", "r²SCAN+rVV10": -0.59, "rev-vdW-DF2": -0.38, "RPBE-D3": -0.34, "HSE06-D3": -0.44, "ωB97M-V": -0.58}, {"member": "fluorinated wurtzite ZnO(10-10), with 11.9 F per nm²", "note": "0.7 per nm²; no bond to the surface; counted from a metastable form of the clean slab; its class is unchecked against measurements", "r²SCAN+rVV10": -0.58, "rev-vdW-DF2": -0.33, "RPBE-D3": -0.21, "HSE06-D3": -0.35, "ωB97M-V": -0.52}, {"member": "hydroxylated wurtzite ZnO(10-10), with 3.0 terminal OH, 3.0 bridging OH and 3.0 H₂O per nm²", "note": "0.7 per nm²; no bond to the surface; its class is unchecked against measurements", "r²SCAN+rVV10": -0.56, "rev-vdW-DF2": -0.36, "RPBE-D3": -0.29, "HSE06-D3": -0.35, "ωB97M-V": -0.51}], "agreement": {"margin": 0.05, "all methods": {"on_each_member's_sign": {"agree": 3, "disagree": 0}, "on_each_pair's_order": {"agree": 0, "disagree": 0, "too_close_to_tell": 3}}, "rev-vdW-DF2 against r²SCAN+rVV10": {"on_each_member's_sign": {"agree": 3, "disagree": 0}, "on_each_pair's_order": {"agree": 0, "disagree": 0, "too_close_to_tell": 3}, "mean_difference": 0.22, "mean_absolute_difference_as_percent_of_the_mean_size": 38.2, "mean_absolute_difference_in_changes_between_members_as_percent_of_their_mean_size": null}, "RPBE-D3 against r²SCAN+rVV10": {"on_each_member's_sign": {"agree": 3, "disagree": 0}, "on_each_pair's_order": {"agree": 0, "disagree": 0, "too_close_to_tell": 3}, "mean_difference": 0.297, "mean_absolute_difference_as_percent_of_the_mean_size": 51.4, "mean_absolute_difference_in_changes_between_members_as_percent_of_their_mean_size": null}, "HSE06-D3 against r²SCAN+rVV10": {"on_each_member's_sign": {"agree": 3, "disagree": 0}, "on_each_pair's_order": {"agree": 0, "disagree": 0, "too_close_to_tell": 3}, "mean_difference": 0.197, "mean_absolute_difference_as_percent_of_the_mean_size": 34.1, "mean_absolute_difference_in_changes_between_members_as_percent_of_their_mean_size": null}, "ωB97M-V against r²SCAN+rVV10": {"on_each_member's_sign": {"agree": 3, "disagree": 0}, "on_each_pair's_order": {"agree": 0, "disagree": 0, "too_close_to_tell": 3}, "mean_difference": 0.04, "mean_absolute_difference_as_percent_of_the_mean_size": 6.9, "mean_absolute_difference_in_changes_between_members_as_percent_of_their_mean_size": null}}}]}